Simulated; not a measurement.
{"formula": "La2AuS4", "space_group": "P2_1/c", "property": "orbital make-up of the electronic states", "method": {"name": "r²SCAN, with Löwdin's projections of the states", "program": "our DFT code", "known_error": "In our tests on 61 crystals, our DFT code and VASP agreed within 0.05 eV on a centre and 1 point on a share nine times in ten, but another choice of orbitals often changes a share by 10 to 60% of itself, and typically moves a centre by 0.1 eV, or by 0.3 for an early metal's d and 0.7 for a metal's p."}, "notes": ["Our DFT code projects the states on free atoms' orbitals, made orthogonal by Löwdin's method, and our own script averages over energy, so counts and shares are approximate.", "A shell's centre is the mean energy of the middle 80% of its filled states, over all its element's atoms, and its marks are the means around their 10% and 90% points. Its count includes its share of the bonds, so a formally empty shell has one too.", "Energies are from the valence-band top, and states are counted down to −12 eV, or −17 for La 5d and S 3p. A shell may have gaps between its marks, so its centre is a mean and needn't be a level. Weight in a distant band can pull a mark far out, and the centre too.", "The shares of the highest filled and the lowest empty state are means over any states that are degenerate with them. Those within 0.3 eV can differ, since a flatter band nearby can outweigh that state.", "The rest of the states lies in shells that aren't named, such as most elements' outer s, or in no orbital, as between the atoms. Most metals' empty p shells aren't projected on, so their neighbours' counts and shares take in part of that weight.", "The d shell of La is wide enough to take in part of the neighbours' states, so its weight in the filled states can be too high.", "The f shell of La is empty in the free atom, so its count is mixed in from other states, and its weight in the filled states depends much on the projection.", "r²SCAN puts the empty f levels of La too low, so their share of the lowest empty states can be too high.", "These states are calculated without spin–orbit coupling, which would split Au 5d.", "The remaining notes are on the crystal's structure and ground state.", "The gap in r²SCAN is typically 20 to 30% too narrow, by our tests."], "values": {"filled_shells": {"La 5d": {"electrons_per_atom": 1.8, "centre_eV": null, "lower_mark_eV": null, "upper_mark_eV": -0.8}, "La 4f": {"electrons_per_atom": 0.2, "centre_eV": -1.52, "lower_mark_eV": -3.9, "upper_mark_eV": -0.3}, "Au 5d": {"electrons_per_atom": 9.5, "centre_eV": -3.38, "lower_mark_eV": -4.8, "upper_mark_eV": -1.3}, "S 3p": {"electrons_per_atom": 4.6, "centre_eV": -2.46, "lower_mark_eV": -5.0, "upper_mark_eV": -0.6}}, "shares_within_0.3_eV_of_the_valence_band_top_percent": {"S 3p": 74, "Au 5d": 10, "La 5d": 7, "La 4f": 4, "the rest": 5}, "shares_within_0.3_eV_of_the_conduction_band_bottom_percent": {"La 5d": 48, "S 3p": 18, "La 4f": 17, "Au 5d": 2, "the rest": 15}, "shares_of_the_highest_filled_state_percent": {"S 3p": 76, "Au 5d": 10, "La 5d": 6, "La 4f": 4, "the rest": 4}, "shares_of_the_lowest_empty_state_percent": {"La 5d": 48, "S 3p": 20, "La 4f": 14, "Au 5d": 2, "the rest": 16}}, "structure": {"cell": {"a": 8.01, "b": 7.596, "c": 10.95, "beta": 102.6}, "sites": [["La", "4e", 0.0457, 0.1991, 0.3465], ["La", "4e", 0.4392, 0.1413, 0.16], ["Au", "4e", 0.3468, 0.5925, 0.0547], ["S", "4e", 0.1063, 0.5436, 0.4678], ["S", "4e", 0.1561, 0.1103, 0.6119], ["S", "4e", 0.2551, 0.6079, 0.7951], ["S", "4e", 0.4284, 0.1973, 0.8998]], "relaxed_in": "r²SCAN", "starting_structure": "a guess, made by putting other elements into another crystal's structure, and relaxing or resizing it with learned potentials"}, "ground_state": {"method": "r²SCAN", "program": "our DFT code", "energy_above_hull_meV_per_atom": 40, "magnetic_order": "none"}, "notes_on_the_results": {"notes": ["Part of La 5d lies far down, among the s bands, which pull its lower mark down to −11.7 eV, and can pull its centre too, which comes out at −3.50 eV, so neither is given as a value."]}, "run_times": {"this_property": ["Our DFT code, r²SCAN single point with density of states (28 atoms, 48 k-points, 336-point k-mesh for the density of states): 88 s on 16 vCPUs (AMD EPYC)."]}}